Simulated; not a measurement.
{"series": "Adsorption of HCOOH on metals with adsorbed O", "what_changes": "the metal, with its usual cover of O", "about": "These values are gathered from the members' own records, and the series may have further members that aren't given here. A pair of members is compared in the methods that have both. The methods disagree on it if two put it in opposite orders, each by more than any stated margin, and it's otherwise too close to tell if one is within that margin. Signs are counted likewise. A percentage is null where the mean size is within the margin. Agreement between methods doesn't show that they're right.", "quantities": [{"quantity": "adsorption energy, in eV", "methods_and_checks": ["Plane-wave PAW DFT, with one adsorbate in a periodic slab's cell. A learned potential proposed the poses, r²SCAN+rVV10 relaxed the best, and the other functionals took its lowest structure, which they relaxed again on metals and left as it was elsewhere, so another form may be lower in them. Each value is for the lowest structure found in which the adsorbate stays whole, counted from the clean slab and the free adsorbate, and is negative for binding. A member that reacted in every start, or in effect in its lowest structure, is missing. Reactions weren't searched for and no barrier was calculated, so a member with no remark on a lower product may be only metastable too. Members can also differ in their cell, as each one's coverage shows, and unlike surfaces in their slab's thickness and in how fully they're ended."], "members": [{"member": "Mo(110), with half a layer of O in threefold hollows (2×1)", "note": "0.9 per nm²; O bonded to the surface's Mo at 2.20 Å, hydrogen-bonded; the search also met a lower product of a reaction, at -1.60 eV in r²SCAN+rVV10; its class is unchecked against measurements", "r²SCAN+rVV10": -1.25, "rev-vdW-DF2": -1.07, "vdW-DF2": -0.83}, {"member": "Ru(0001), with a quarter layer of O in hcp hollows (2×2)", "note": "1.0 per nm²; O bonded to the surface's Ru at 2.15 Å, hydrogen-bonded; its class is unchecked against measurements", "r²SCAN+rVV10": -1.29, "rev-vdW-DF2": -1.09, "vdW-DF2": -0.9}, {"member": "W(110), with half a layer of O in threefold hollows (2×1)", "note": "0.9 per nm²; C bonded to the surface's W at 2.18 Å; the search also met a lower product of a reaction, at -2.22 eV in r²SCAN+rVV10; its class is unchecked against measurements", "r²SCAN+rVV10": -1.31, "rev-vdW-DF2": -1.06, "vdW-DF2": -0.43}, {"member": "Ir(111), with a quarter layer of O in fcc hollows (2×2)", "note": "1.0 per nm²; O bonded to the surface's Ir at 2.14 Å, hydrogen-bonded; its class is unchecked against measurements", "r²SCAN+rVV10": -1.13, "rev-vdW-DF2": -0.92, "vdW-DF2": -0.67}], "agreement": {"margin": 0.05, "all methods": {"on_each_member's_sign": {"agree": 4, "disagree": 0}, "on_each_pair's_order": {"agree": 2, "disagree": 2, "too_close_to_tell": 2}}, "rev-vdW-DF2 against r²SCAN+rVV10": {"on_each_member's_sign": {"agree": 4, "disagree": 0}, "on_each_pair's_order": {"agree": 3, "disagree": 0, "too_close_to_tell": 3}, "mean_difference": 0.21, "mean_absolute_difference_as_percent_of_the_mean_size": 16.9, "mean_absolute_difference_in_changes_between_members_as_percent_of_their_mean_size": 37.9}, "vdW-DF2 against r²SCAN+rVV10": {"on_each_member's_sign": {"agree": 4, "disagree": 0}, "on_each_pair's_order": {"agree": 2, "disagree": 2, "too_close_to_tell": 2}, "mean_difference": 0.537, "mean_absolute_difference_as_percent_of_the_mean_size": 43.2, "mean_absolute_difference_in_changes_between_members_as_percent_of_their_mean_size": 260.3}}}]}